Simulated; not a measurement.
{"material": "Pmmn RuB₂(110) on I4mm Pb₂ZrTiO₆(100) [perovskite (110)]", "family": "metals on semiconductors and insulators", "design": {"substrate": "Pb2ZrTiO6", "film": "RuB2", "fit": 1}, "method": "One abrupt interface between two stoichiometric slabs in vacuum, at 0 K, with the film strained to the substrate. Indices are on the axes of each space group's standard setting. Each crystal was relaxed beforehand in r²SCAN+rVV10 in VASP. The learned potential PET-MAD ranked its faces and endings, and with D3 chose the arrangement, and but for magnetic metals and some other magnets set the film's thinning and inner displacements and each slab's far face, which DFT holds as they are. r²SCAN+rVV10 in our DFT code (PAW, 480 eV, dipole correction) relaxed up to 6 Å on each side of the interface, and the same atoms of each slab alone, for up to three pairs of endings. The values are those of the pair with the highest work of separation less the cost of its two cuts, which is the potential's less what the bare slabs gain in DFT. That pair's bare substrate is then looked up in a table, made once beforehand, of the slabs that this library's calculations relaxed for the same cut of that face. The lowest in the same cell and on the same k-mesh is taken, unless one on another mesh, or in a smaller cell that tiles this one, is clearly lower. Any with more paired anions is passed over. The table's slab is run as it stands, in this cell and on this k-mesh, and here it's 0.27 J/m² lower than the search's own. So the work of separation, the substrate's bare levels and the dipole are that slab's. The bare film is the search's own, and may not be its lowest. The field that carries the joined cell's band edges to the interface is still fitted with the search's own slab. Band edges are those of the unstrained bulk crystals in HSE06, plus any spin–orbit shift, lined up by the atoms' potentials in each slab's middle, and followed to the interface along any field there. The spin–orbit shifts of Pb₂ZrTiO₆ are HSE06's own, on that build. They're how far the whole zone's edges move, against the mean potential, when the coupling is turned on.", "check_against_measurements": {"summary": "The barriers were compared with published measurements on 249 pairs, whatever face was measured and with a pair's two barriers related by its measured gap, and were 0.45 eV off for electrons and 0.53 for holes (root mean square), with the largest misses on wide gaps. Their differences between two substrates under one metal beat predicting none, though for electrons only narrowly without the gaps of over 5 eV, but those between two metals on one substrate didn't: they were 0.44 eV off against 0.38, though 70% of those measured at 0.2 eV or more had the right sign. The works were compared with those of 62 pairs, mostly from liquid drops on ceramics or glass and then raised by 28% (the median by which the solid metals' calculated surface energies exceed their liquids' measured surface tensions), and were 0.76 J/m² too high on average, most of all on nitrides, SiC and diamond, and their differences were worse than predicting none (1.04 against 0.54 J/m²). The dipole is unchecked. Where two metals' barriers were calculated to differ by 0.65 eV or more, the measured difference was typically a third of that, so a ranking of metals is the calculation's, and may not hold in real contacts. The 25 electron barriers that were calculated at 0.6 eV or less, with 1.5 eV or more for holes, were 0.5 eV too low on average. About a fifth of the library was added after this comparison: most of its magnets, ordered alloys and semimetals, every crystal of over 24 atoms, and those with Pr, Nd or a noble gas. Eleven electron barriers with those metals, seven of them Cr's, were then 0.77 eV off, or 0.43 without Cr on BN, which was 2.2 eV too low. Three more were stopped unfinished.", "properties": {"electron barrier": {"bar": "missed, with an error in a change of substrate of 0.63 eV, against a bar of 0.40 and 1.31 for predicting no change", "least_change_taken_as_resolved": "0.65 eV"}, "hole barrier": {"bar": "missed, with an error in a change of substrate of 0.80 eV, against a bar of 0.40 and 1.71 for predicting no change", "least_change_taken_as_resolved": "0.8 eV"}}, "failed": {"a barrier's change between two metals on one substrate": "an error of 0.44 eV, against a bar of 0.40 and 0.38 for predicting no change", "work of separation": "an error in a change of 1.04 J/m², against a bar of 0.45 and 0.54 for predicting no change"}}, "known_limit": "Against measurements of liquid metals on crystals with a gap, this method's works of separation did worse than predicting no change. They are those of ideal, clean faces, and can be many times the measured ones, above all on diamond, SiC and nitrides. Our DFT code often warns that a k-mesh, which is shifted off Γ, lacks the crystal's symmetry. For 107 bulk crystals with that warning, the HSE06 gaps were within 0.1 eV of VASP's. Its effect on the slabs is untested.", "warnings": ["Pb₂ZrTiO₆ is a small ordered cell, which stands for a crystal whose mixed atoms are usually disordered. Its gap and band edges may differ from a random one's by a few tenths of an eV.", "Nothing tests how far the two crystals would react in time, or whether this interface could be grown. Other faces, endings or oxygen contents can give very different values."], "caution": "Some of these results are doubtful; see the notes after them.", "substrate": {"formula": "Pb2ZrTiO6", "space_group": "I4mm", "lattice_lengths_A": [5.683, 5.683, 8.287], "face": "(100)", "cells_in_the_ending": 1, "outer_planes_before_relaxing": "O₂, Pb₂ZrTiO₂ at 1.5 Å, O₄ at 2.9 Å (the cut goes through a plane of O₄, and leaves it partly filled, with O₂)", "on_the_relaxed_bare_face": "each element's outermost atom lies at a depth of 0.0 Å for Pb, 0.5 Å for O, 1.9 Å for Zr and 2.3 Å for Ti", "hse06_gap_eV": 3.11, "r2scan_rvv10_gap_without_spin_orbit_coupling_eV": 2.58, "spin_orbit_coupling_included": true, "bare_ionisation_energy_eV": 5.48, "bare_electron_affinity_eV": 2.36}, "film": {"formula": "RuB2", "space_group": "Pmmn", "lattice_lengths_A": [2.861, 4.645, 4.038], "face": "(110)", "cells_in_the_ending": 1, "outer_planes_before_relaxing": "B₂, Ru₂ at 0.5 Å, B₂ at 1.0 Å, B₂ at 2.4 Å", "on_the_relaxed_bare_face": "each element's outermost atom lies at a depth of 0.0 Å for B and 0.3 Å for Ru", "note": "The lattice lengths are the unstrained crystal's, and the bare levels the strained film's.", "bare_work_function_eV": 5.1}, "fit": "2 cells of RuB₂(110) on 1 of Pb₂ZrTiO₆(100), with [1-10] along [010], in 47.1 Å² and 130 atoms; the film is strained by +4.2% and +2.6% in the plane and −2.0% along its normal", "values": {"electron_barrier_eV": 0.73, "hole_barrier_eV": 2.38, "work_of_separation_J_per_m2": 1.82, "shortest_distance_across_A": 1.41, "interface_dipole_eV": 2.01}, "standard_errors": {}, "definitions": {"electron_barrier_eV": "The substrate's conduction edge less the Fermi level.", "hole_barrier_eV": "The Fermi level less the substrate's valence edge.", "work_of_separation_J_per_m2": "The energy to part the interface into two relaxed slabs, with the film still strained.", "shortest_distance_across_A": "The shortest distance between an atom of the substrate and one of the film.", "interface_dipole_eV": "How far joining raises the film's levels against the substrate's, from where a common vacuum level puts them."}, "search": ["the learned potential PET-MAD, with D3's dispersion, relaxed 32 placings, and has a work of separation of 2.11 J/m² for this one, against its own bare slabs", "Pb₂ZrTiO₆ ends, before relaxing and in one cell of its face, in O₂, Pb₂ZrTiO₂ at 1.5 Å, O₄ at 2.9 Å (the cut goes through a plane of O₄, and leaves it partly filled, with O₂)", "RuB₂ ends, before relaxing and in one cell of its face, in B₂, Ru₂ at 0.5 Å, B₂ at 1.0 Å, B₂ at 2.4 Å", "Pb₂ZrTiO₆'s indices are on its ordered cell's axes, and its (100) is the (110) face of its parent perovskite"], "other_endings": [], "bonding": "shortest distance across 1.41 Å (B–O, the film's atom first); contacts within 1.17 times their covalent radii and 0.7 Å of both atoms' shortest: B–O 4.2 per nm² at 1.41–1.42 Å, Ru–Pb 4.2 per nm² at 2.88–2.94 Å, Ru–Zr 2.1 per nm² at 3.46 Å", "structure": {"cell_A": [[5.683, 0.0, 0.0], [0.0, 8.287, 0.0], [0.0, 0.0, 44.8]], "symbols": "O O Pb Pb Zr Ti O O O O O O Pb Pb Zr Ti O O O O O O Pb Pb Zr Ti O O O O O O Pb Pb Zr Ti O O O O O O Pb Pb Zr Ti O O O O O O Pb Pb Zr Ti O O O O O O Pb Pb Zr Ti O O O O B B Ru Ru B B B B Ru Ru B B B B Ru Ru B B B B Ru Ru B B B B Ru Ru B B B B Ru Ru B B B B Ru Ru B B B B Ru Ru B B B B Ru Ru B B B B Ru Ru B B", "substrate_atoms": 70, "positions_from_the_learned_potential_A": [[1.81, 6.65, 6.93], [4.35, 2.4, 6.89], [2.78, 0.2, 7.89], [3.12, 4.22, 7.62], [0.25, 6.49, 8.07], [5.59, 2.33, 8.16], [5.48, 4.53, 8.02], [0.29, 0.46, 8.12], [4.58, 2.46, 9.65], [1.73, 2.71, 9.01], [1.28, 6.54, 9.71], [4.04, 6.8, 9.27], [5.59, 4.3, 10.96], [0.16, 0.11, 10.9], [2.81, 2.4, 10.76], [2.92, 6.5, 10.76], [2.65, 0.43, 10.73], [3.03, 4.66, 10.83], [1.46, 6.78, 12.21], [4.22, 6.78, 12.21], [4.3, 2.64, 12.29], [1.38, 2.64, 12.29], [2.84, 0.07, 13.67], [2.84, 4.21, 13.67], [5.68, 6.49, 13.67], [5.68, 2.36, 13.67], [0.0, 4.54, 13.67], [5.68, 0.53, 13.67], [4.3, 2.64, 15.05], [1.38, 2.64, 15.05], [1.46, 6.78, 15.13], [4.22, 6.78, 15.13], [5.68, 4.21, 16.51], [5.68, 0.07, 16.51], [2.84, 2.35, 16.51], [2.84, 6.51, 16.51], [2.84, 0.39, 16.51], [2.84, 4.67, 16.51], [1.46, 6.78, 17.89], [4.22, 6.78, 17.89], [4.3, 2.64, 17.97], [1.38, 2.64, 17.97], [2.84, 0.07, 19.35], [2.84, 4.21, 19.35], [5.68, 6.49, 19.35], [5.68, 2.36, 19.35], [0.0, 4.54, 19.35], [5.68, 0.53, 19.35], [4.3, 2.64, 20.73], [1.38, 2.64, 20.73], [1.33, 6.71, 20.92], [4.08, 6.72, 20.71], [0.22, 4.39, 22.0], [0.24, 0.13, 22.17], [2.9, 2.38, 22.21], [2.92, 6.49, 22.23], [2.74, 0.4, 22.12], [2.72, 4.65, 22.15], [1.55, 6.73, 23.69], [4.38, 6.62, 23.41], [3.99, 2.54, 23.95], [1.17, 2.5, 23.45], [2.98, 0.43, 25.32], [2.88, 4.46, 25.47], [5.67, 6.49, 24.94], [5.66, 2.38, 24.78], [5.6, 4.49, 25.04], [5.47, 0.5, 24.94], [1.07, 2.36, 26.4], [3.88, 6.66, 26.1], [3.11, 2.68, 37.9], [0.27, 1.46, 37.91], [3.98, 0.64, 37.59], [1.12, 3.49, 37.6], [1.94, 1.46, 37.43], [4.78, 2.67, 37.43], [1.55, 2.65, 35.72], [4.39, 1.49, 35.72], [2.35, 0.65, 35.25], [5.19, 3.49, 35.25], [0.32, 1.5, 34.83], [3.17, 2.64, 34.84], [5.64, 2.64, 33.35], [2.8, 1.5, 33.35], [0.76, 0.64, 32.9], [3.62, 3.5, 32.91], [4.42, 1.51, 32.45], [1.57, 2.65, 32.46], [4.06, 2.64, 30.97], [1.2, 1.51, 30.97], [4.88, 0.64, 30.53], [2.0, 3.51, 30.55], [2.81, 1.5, 30.1], [5.65, 2.64, 30.06], [2.44, 2.62, 28.61], [5.3, 1.45, 28.49], [3.24, 0.66, 28.21], [0.38, 3.53, 28.18], [1.23, 1.56, 27.57], [4.07, 2.65, 27.89], [3.11, 6.82, 37.9], [0.27, 5.6, 37.91], [3.98, 4.79, 37.59], [1.12, 7.64, 37.6], [1.94, 5.61, 37.43], [4.78, 6.82, 37.43], [1.55, 6.79, 35.72], [4.39, 5.63, 35.72], [2.35, 4.79, 35.25], [5.19, 7.63, 35.25], [0.32, 5.65, 34.83], [3.17, 6.78, 34.84], [5.64, 6.78, 33.35], [2.8, 5.64, 33.35], [0.76, 4.79, 32.9], [3.62, 7.64, 32.91], [4.42, 5.65, 32.45], [1.57, 6.79, 32.46], [4.07, 6.78, 30.96], [1.21, 5.66, 30.97], [4.89, 4.8, 30.5], [2.03, 7.65, 30.54], [2.82, 5.67, 30.09], [5.67, 6.8, 30.04], [2.47, 6.79, 28.51], [5.25, 5.65, 28.47], [3.22, 4.69, 28.28], [0.45, 7.6, 28.14], [1.26, 5.63, 27.83], [4.03, 6.73, 27.51]], "relaxed_positions_A": [[1.81, 6.65, 6.93], [4.35, 2.4, 6.89], [2.78, 0.2, 7.89], [3.12, 4.22, 7.62], [0.25, 6.49, 8.07], [5.59, 2.33, 8.16], [5.48, 4.53, 8.02], [0.29, 0.46, 8.12], [4.58, 2.46, 9.65], [1.73, 2.71, 9.01], [1.28, 6.54, 9.71], [4.04, 6.8, 9.27], [5.59, 4.3, 10.96], [0.16, 0.11, 10.9], [2.81, 2.4, 10.76], [2.92, 6.5, 10.76], [2.65, 0.43, 10.73], [3.03, 4.66, 10.83], [1.46, 6.78, 12.21], [4.22, 6.78, 12.21], [4.3, 2.64, 12.29], [1.38, 2.64, 12.29], [2.84, 0.07, 13.67], [2.84, 4.21, 13.67], [5.68, 6.49, 13.67], [5.68, 2.36, 13.67], [0.0, 4.54, 13.67], [5.68, 0.53, 13.67], [4.3, 2.64, 15.05], [1.38, 2.64, 15.05], [1.46, 6.78, 15.13], [4.22, 6.78, 15.13], [5.68, 4.21, 16.51], [5.68, 0.07, 16.51], [2.84, 2.35, 16.51], [2.84, 6.51, 16.51], [2.84, 0.39, 16.51], [2.84, 4.67, 16.51], [1.46, 6.78, 17.89], [4.22, 6.78, 17.89], [4.3, 2.64, 17.97], [1.38, 2.64, 17.97], [2.84, 0.07, 19.35], [2.84, 4.21, 19.35], [5.68, 6.49, 19.35], [5.68, 2.36, 19.35], [0.0, 4.54, 19.35], [5.68, 0.53, 19.35], [4.3, 2.64, 20.73], [1.38, 2.64, 20.73], [1.33, 6.71, 20.92], [4.07, 6.72, 20.69], [0.22, 4.41, 22.02], [0.21, 0.15, 22.19], [2.9, 2.38, 22.21], [2.91, 6.5, 22.22], [2.76, 0.4, 22.13], [2.72, 4.65, 22.13], [1.56, 6.73, 23.68], [4.39, 6.62, 23.38], [3.97, 2.56, 23.98], [1.14, 2.52, 23.43], [2.99, 0.45, 25.32], [2.92, 4.48, 25.43], [5.66, 6.52, 24.93], [5.67, 2.39, 24.79], [5.61, 4.5, 25.04], [5.46, 0.5, 24.86], [1.07, 2.3, 26.38], [3.9, 6.65, 26.1], [3.08, 2.67, 37.93], [0.24, 1.45, 37.94], [3.95, 0.63, 37.62], [1.09, 3.49, 37.63], [1.91, 1.45, 37.46], [4.75, 2.67, 37.46], [1.52, 2.64, 35.75], [4.36, 1.48, 35.75], [2.32, 0.64, 35.28], [5.16, 3.48, 35.28], [0.29, 1.49, 34.86], [3.13, 2.63, 34.86], [5.61, 2.63, 33.38], [2.77, 1.49, 33.38], [0.73, 0.64, 32.93], [3.58, 3.49, 32.94], [4.39, 1.5, 32.48], [1.54, 2.64, 32.49], [4.01, 2.64, 31.0], [1.16, 1.49, 30.99], [4.85, 0.64, 30.57], [1.98, 3.5, 30.59], [2.78, 1.49, 30.12], [5.61, 2.63, 30.08], [2.39, 2.62, 28.62], [5.26, 1.44, 28.48], [3.2, 0.66, 28.24], [0.33, 3.54, 28.23], [1.19, 1.56, 27.58], [4.02, 2.63, 27.9], [3.08, 6.81, 37.93], [0.24, 5.59, 37.94], [3.95, 4.78, 37.62], [1.09, 7.63, 37.63], [1.91, 5.6, 37.46], [4.75, 6.81, 37.46], [1.52, 6.78, 35.75], [4.36, 5.63, 35.75], [2.32, 4.78, 35.28], [5.16, 7.63, 35.28], [0.29, 5.64, 34.86], [3.13, 6.77, 34.86], [5.61, 6.77, 33.38], [2.77, 5.63, 33.38], [0.73, 4.78, 32.93], [3.58, 7.64, 32.94], [4.39, 5.64, 32.48], [1.54, 6.78, 32.49], [4.03, 6.78, 30.98], [1.17, 5.66, 31.0], [4.85, 4.8, 30.53], [2.0, 7.64, 30.57], [2.78, 5.68, 30.09], [5.62, 6.8, 30.05], [2.43, 6.8, 28.48], [5.21, 5.65, 28.47], [3.17, 4.68, 28.29], [0.4, 7.59, 28.19], [1.21, 5.63, 27.84], [4.0, 6.72, 27.52]], "largest_force_eV_per_A": 0.056}, "notes_on_the_results": {"warnings": ["Pb₂ZrTiO₆'s bare levels, and so the dipole, are those of its partly filled plane, and may be far from a real surface's. So may the line-up, where the crystals hardly bond.", "Alone, the slab of Pb₂ZrTiO₆ has rearranged, moving an atom of O by 2.9 Å. Its bare levels are that slab's, and the work is measured against it.", "The method joins the film to the table's slab again only where under 0.5 J/m² of work is left, so this joined cell is the search's own, and may not be the lowest. A lower one would have a higher work, and could have another line-up and dipole.", "The comparison with measurements had each search's own bare slabs and joined cell, so it doesn't test a work that is found this way.", "The comparison with measurements had no search of the whole zone, and took every spin–orbit shift from r²SCAN, so it doesn't test how the edges of Pb₂ZrTiO₆ are found here."]}, "run_times": ["structure search with the learned potential PET-MAD and D3 (130 atoms): 262 s on 16 vCPUs (Intel Xeon).", "r²SCAN+rVV10 potentials and edges of a bulk crystal in our DFT code (10 atoms): 7 s on 16 vCPUs (AMD EPYC).", "HSE06 band edges of a bulk crystal in our DFT code (10 atoms): 39 s on 16 vCPUs (Intel Xeon).", "r²SCAN+rVV10 relaxation of a slab in our DFT code, 3 runs (60 to 130 atoms): 45 to 421 s each on 16 vCPUs (AMD EPYC).", "r²SCAN+rVV10 single point of a slab in our DFT code, 3 runs (60 to 130 atoms): 41 to 210 s each on 16 vCPUs (AMD EPYC).", "r²SCAN+rVV10 single point of the table's slab in our DFT code (70 atoms): 130 s on 16 vCPUs (Intel Xeon).", "HSE06 band edges of Pb₂ZrTiO₆, at listed points and over the zone, in our DFT code (10 atoms): 21 s on 16 vCPUs (AMD EPYC).", "HSE06 band edges of Pb₂ZrTiO₆ over the zone, without and with spin–orbit coupling, each started from r²SCAN, in our DFT code (10 atoms): 351 s on 16 vCPUs (Intel Xeon)."]}